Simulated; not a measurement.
{"property": "local vibrational modes of a defect", "host": "4H-SiC", "formula": "SiC", "defect": "a vacancy of C paired with an interstitial H", "symbol": "v_C–H_i", "charge": "0", "space_group_of_the_host": "P6_3mc", "series": ["Local modes of an interstitial H paired with another defect, in 4H-SiC", "Local modes of v_C–H_i in 4H-SiC, by charge", "Local modes of v_C–H_i(0) across hosts"], "method": "Every value is calculated by DFT, and not measured, in the plane-wave PAW program VASP 6.6.1, and is in the meta-GGA r²SCAN unless it's under another method's name. The cell has 160 sites, on the lattice of r²SCAN in our DFT code, with one mean-value k-point, a cutoff of 500 eV and the PAW files C_GW_new, H_GW and Si. Each run began with a rough one in PBEsol. The form and spin that it starts from were the lowest at this charge in HSE06, in a search of many sites, shapes and spins in our DFT code, on an earlier build, in which this charge is stable for some Fermi levels. That leaves out states whose carrier spreads into the host's bands. Such a search misses a lower form in about 4% of cases. r²SCAN relaxed that start, and moved the light atom (H#1) by ±0.02 Å along three axes. The other force constants began as the perfect supercell's in r²SCAN, with guessed springs for new bonds. Those that a local mode needs were then calculated, by further moves along it, until at least 95% of it lay along calculated moves. That analysis is by our own code. To compare methods, r²SCAN, the screened hybrid HSE06 and the GGAs PBEsol and RPBE were each set to relax the defect in a cell of 96 sites with one k-point, and to move it there along the highest of those modes, up to three (only the highest of a degenerate set), allowing for a small change in their shape. All keep that one lattice. Each method's own would change its values. A stretch's anharmonic levels solve Schrödinger's equation on r²SCAN's curve along that mode alone. That leaves out its coupling to bends, rotation and the neighbours' own motion, which matters most for H between two atoms or in a strong hydrogen bond. There is no dispersion term, spin–orbit coupling, temperature or zero-point expansion of the lattice.", "lab_check": "For modes of H, r²SCAN passed a check against 43 measured lines, mostly stretches, in Si, Ge, III–V and II–VI compounds and oxides. Taking the anharmonic fundamental where one is given, it was 3.3% off on average and 12% at worst, and its changes between defects in one host were 15% off, with the right sign in all 61 that were over 3%. Ten of those stretches have only a harmonic value, which was 5% too high on average. With the same anharmonic shifts, HSE06 was about 4% off (mostly too high), PBEsol 6% (mostly too low) and RPBE 3%. Over both H and heavier atoms, 45 isotope shifts were 4.6% off. Most of the measured lines were read in abstracts, reviews and tables, and no mode in a gap of the host's bands was among them.", "known_error": "Most defects' modes in such crystals differ by under 3% between this cell and a smaller one. But among those for which the smaller was given up, as here, they differed by up to 15%, and no cell larger than this one was tried. Harder PAW files at 950 eV changed 115 defects' modes by 0.5% on average and 7% at most. Moving every atom changed three defects' by at most 0.2%. A mode near a band's edge can count as local in one cell and not in another, and one can be missed if it's weakly localised, above all in a gap, or if it lies mostly on a displaced neighbour. Under 1,000 cm⁻¹ HSE06's values, which come from its forces, are now and then rough. ", "definitions": "A local mode here lies outside the perfect crystal's phonon bands (over 1% above their top, or in a gap and 2.5% clear of them), and has at least 30% of its kinetic energy on the light atoms and their neighbours. The defect's other atoms may have modes of their own, which are given apart, and only where they were calculated and lie over 2% above the bands. The point group is that of the atoms within about 3 Å of the defect, to 0.05 Å. Modes that it makes degenerate are given as one, at their mean, since the cell's shape and its k-points can split them, and can lower the point group too. Wavenumbers are harmonic unless they're called anharmonic, and are for each element's commonest isotope. Whether a mode shows in infrared absorption or Raman scattering isn't calculated. A light atom's force constants and own wavenumbers are with every other atom held, along its three principal axes, and aren't lines of a spectrum. Its quartiles are those of the wavenumbers among which its kinetic energy along that axis is shared once all atoms move. Inside the host's bands these are rough, since they rest mostly on the perfect crystal's force constants, and are no sharp lines. A small v is a vacancy.", "notes": ["A smaller cell, of 96 sites, was tried first and given up. A light atom's bond came out 1.8% off the search's.", "PBEsol has no value for a mode that may mix strongly with others in that method, or that it found unstable."], "structure_in_r²SCAN": {"shape": "One H lies between the sites, with 2 Si at 1.59 to 1.69 Å. A 4-fold site of C is empty, 0.93 Å from the H.", "point_group": "Cs", "atoms_Å": {"H#1": "0.000 0.000 0.000", "Si#2": "0.586 -0.319 -1.441", "Si#3": "-0.999 0.574 1.235"}, "largest_force_left_eV/Å": 0.006}, "electrons_in_r²SCAN": {"net_spin_μB": 1, "moments_in_the_atoms'_spheres_μB": {"Si#2": 0.11, "Si#3": 0.16}, "least_gap_within_one_spin_at_the_k_point_eV": 1.12, "energies_of_other_net_spins_above_it_unrelaxed_with_96_sites_and_one_k_point_eV": {"3 μB": 1.93}}, "top_of_the_host's_phonon_bands_in_r²SCAN": "956 cm⁻¹, from the force constants of a perfect cell of 160 sites. Those lack the long-range field of the longest longitudinal optical waves, which may lie higher, or in a gap. Without that field a gap among the optical bands can also close, and a mode in it then isn't listed.", "local_modes": [{"r²SCAN_wavenumber_cm⁻¹": 1402, "degeneracy": 1, "lies": "47% above the host's phonon bands", "motion": "It mainly stretches Si#2–H#1.", "shares_of_its_kinetic_energy": {"H#1": 0.95, "Si#2": 0.02}, "moves_for_a_longest_of_1": {"H#1": "-0.13 0.12 0.98"}, "changes_of_bonds_with_those_moves": {"H#1–Si#2": 0.99, "H#1–Si#3": -0.84}, "direction_of_H#1's_move": "10° from the c axis", "isotopes_in_r²SCAN": [{"change": "D in place of H at H#1", "wavenumber_cm⁻¹": 1023, "shift_cm⁻¹": -379.4, "ratio_of_H's_to_D's": 1.371}, {"change": "³⁰Si in place of ²⁸Si at Si#2", "wavenumber_cm⁻¹": 1401, "shift_cm⁻¹": -1.0}], "anharmonic_in_r²SCAN": {"fundamental_cm⁻¹": "not given, as the stretch pulls on the neighbours too hard for one coordinate to describe it, which makes its harmonic value rough too", "change_in_Si#2–H#1_in_Å_and_energy_in_eV": ["-0.380 1.261", "-0.190 0.209", "0.000 0.000", "0.190 0.105", "0.380 0.390", "0.571 1.020"]}, "by_method_with_96_sites_and_one_k_point_cm⁻¹": {"r²SCAN": 1364, "HSE06": 1332, "PBEsol": 1434, "RPBE": 1413}, "methods'_range_as_%_of_their_mean": 7.3}, {"r²SCAN_wavenumber_cm⁻¹": 1002, "degeneracy": 1, "lies": "5% above the host's phonon bands, but so near them that the longest longitudinal optical waves, which the cell lacks, may reach it", "shares_of_its_kinetic_energy": {"H#1": 0.79}, "moves_for_a_longest_of_1": {"H#1": "0.75 -0.64 0.20"}, "changes_of_bonds_with_those_moves": {"H#1–Si#2": -0.24, "H#1–Si#3": 0.51}, "direction_of_H#1's_move": "79° from the c axis", "isotopes_in_r²SCAN": [{"change": "D in place of H at H#1", "no_value": "It then mixes with other modes, or no longer counts as local."}], "by_method_with_96_sites_and_one_k_point_cm⁻¹": {"r²SCAN": 1045, "HSE06": 1005, "RPBE": 1003}, "methods'_range_as_%_of_their_mean": 4.1}], "light_atoms_in_r²SCAN": [{"atom": "H#1", "neighbours_Å": {"Si#2": 1.588, "Si#3": 1.689}, "angle_between_them_°": 162, "principal_axes": [{"axis": "-0.12 0.11 0.99", "force_constant_eV/Å²": 6.96, "own_wavenumber_cm⁻¹": 1371, "quartiles_cm⁻¹": [1400, 1400, 1400]}, {"axis": "0.77 -0.62 0.16", "force_constant_eV/Å²": 3.38, "own_wavenumber_cm⁻¹": 955, "quartiles_cm⁻¹": [1000, 1000, 1000]}, {"axis": "0.63 0.78 -0.01", "force_constant_eV/Å²": 2.96, "own_wavenumber_cm⁻¹": 894, "quartiles_cm⁻¹": [800, 960, 960]}], "harmonic_zero_point_energy_saved_by_D_meV": 57}], "bonds_by_method_with_96_sites_and_one_k_point_Å": {"H#1–Si#2": {"r²SCAN": 1.607, "HSE06": 1.593, "PBEsol": 1.618, "RPBE": 1.61}}, "host_crystal": {"primitive_cell_Å": ["3.0779 0.0000 0.0000", "-1.5390 2.6655 0.0000", "0.0000 0.0000 10.0772"], "supercell_matrices": {"160 sites": [[0, 4, 0], [2, -1, -1], [-5, -2, 0]], "96 sites": [[4, 2, 0], [-2, 2, 0], [1, 2, 1]]}}, "run_times": ["r²SCAN relaxation, force constants and local modes, in VASP, in the small cell (96 atoms): 2,277 s on 16 vCPUs (AMD EPYC).", "r²SCAN relaxation, force constants and local modes, in VASP, in the main cell (160 atoms): 4,335 s on 16 vCPUs (AMD EPYC).", "r²SCAN relaxation and displacements, in VASP, in the small cell (96 atoms): 1,103 s on 16 vCPUs (AMD EPYC).", "HSE06 relaxation and displacements, in VASP, in the small cell (96 atoms): 2,643 s on 32 vCPUs (Intel Xeon).", "PBEsol relaxation and displacements, in VASP, in the small cell (96 atoms): 532 s on 16 vCPUs (AMD EPYC).", "RPBE relaxation and displacements, in VASP, in the small cell (96 atoms): 448 s on 16 vCPUs (Intel Xeon).", "r²SCAN single point at another spin, in VASP, in the small cell (96 atoms): 131 s on 16 vCPUs (Intel Xeon)."]}